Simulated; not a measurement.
{"reaction": "ReF6 + HI → ReF5I + HF", "what": "Protolysis in the gas: the I of HI takes the place of F on Re, and that leaves with its H.", "about": "One reaction of two uncharged molecules in the gas. The first is a precursor for atomic layer or chemical vapour deposition, a fragment of one or the product of its earlier exchanges, and the other a co-reactant, etchant, by-product or radical that it may meet. Such reactions run where doses overlap, and are only analogues of those on a surface. The reaction was listed by rule, so the same pair may react faster in another way, and its molecules may never have been made. Each is taken as a monomer, though some, such as BH3 and many of Al's, dimerise. Formulas show which atoms are joined, and no multiple bonds.", "method": {"program": "PySCF 2.15.1, in Gaussian basis sets with density fitting. Elements beyond Kr have scalar-relativistic core potentials, and lighter ones no relativity.", "search": "The learned potential OrbMol-v2 searched each molecule's shapes, conformers and spins. It sought the path from random guesses with the bonds half made, and by drawing the free molecules together, and followed each saddle down on both sides. Isomers of one complex are taken to interconvert freely.", "structures": "The lowest few forms of each molecule and the lowest path's saddles were relaxed in ωB97X-D3(BJ), in def2-TZVP with def2-SVP on C and H. So were that path's intermediates, and the reactants' complex and the deepest one where the potential binds them by over 34 kJ/mol, in one whole spin. That functional also gave the harmonic vibrations (by finite differences), the dipoles, the Mayer bond orders and the Hirshfeld charges, whose free atoms are spherical, spin-restricted Hartree–Fock ones.", "energies": "Single points on those structures in def2-TZVPD, with no counterpoise correction. ωB97M-V is the main method, and each molecule has the spin that is lowest in it. Open shells are unrestricted, and so is a singlet saddle, pair's complex or molecule with a partly filled d shell, where ωB97X-D3(BJ) finds that lower. Those states were tested for stability only in that functional, from which the others start. The d⁰ molecules of Cr, Ru and Os were tested too, unless a doubt says otherwise, but are taken as open shells only where all four functionals prefer that by 8 kJ/mol or more, since exact exchange favours it. Other singlet molecules are restricted and untested. r²SCAN has no exact exchange, and usually puts barriers too low. Spin–orbit coupling is left out, but for the levels of free O, OH and halogen atoms, which are from separate first-order PBE0 runs in our DFT code.", "CCSD(T)": "On restricted Hartree–Fock orbitals with a frozen core, in def2-TZVPP, plus MP2's change on going to def2-QZVPP. It isn't extrapolated to a complete basis. Transition metals' outer s and p shells, and the d shells of Ga to Br and In to I, are correlated in these valence bases with no counterpoise correction, which overbinds their saddles and complexes (by up to 26 kJ/mol, or 39%, in a few tests in MP2).", "thermal_terms": "Ideal gases at 1 bar, of rigid rotors with unscaled harmonic vibrations, each in one conformer. The entropy of modes under about 100 cm⁻¹ is damped by Grimme's formula. All the methods share these terms.", "rates": "Transition-state theory from the free reactants over each saddle, with Eckart's tunnelling. That is in series with their meeting, as hard spheres 5 Å across, and with the products' parting, by detailed balance with such a meeting (or for a single product, with its falling apart at kT/h). They're forward rates, in the limit of high pressure, with any complex in a steady state. An error of 10 kJ/mol changes one eightfold at 300 °C. The shared entropies' error can be tenfold too, and isn't in the spread."}, "known_errors": ["Against measurements on small molecules, ωB97M-V missed three of our five marks. Its reaction enthalpies are off by 7 kJ/mol on average (8%) in 27 cases with no transition metal, which passed, and by 20 (24%) in 14 with one, which missed. Its 16 rates of abstraction are off threefold on average, which passed. Its 12 other rates are off twentyfold, and their changes between like cases by 106%, which missed. The worst are its only two of transition metals: Ti(NMe2)4 with NH3 is ten million times too slow, for no known reason, and Fe(CO)4 with H2, which changes spin, 20,000 times too fast. Its 20 activation energies are off by 7 kJ/mol (42%), which missed. In that order CCSD(T), which lacks that Ti case, is off by 6%, 16%, elevenfold, eightfold and 21%. Four more cases have no calculated rate. Nearly all the rates are of silanes and germanes, and none is of Mo, W, Ru, Rh or Ir, nor of an exchange between centres, a silylation, an addition to an oxo or a transfer of O.", "In 47 random cases with a rate, most of them small, a separate search from other random starts gave one over ten times higher in 1 (2%), by 300,000 times, and over ten times lower in 2.", "DFT refines only the potential's lowest saddle for a stage, unless that fails. "], "molecules": {"ReF6": {"spin": "doublet", "reacting_bonds": ["Re–F 1.82 Å, order 1.07"], "charges_e": ["Re +0.92"], "dipole_D": 0.0, "symmetry_number": 24}, "HI": {"spin": "singlet", "reacting_bonds": ["H–I 1.61 Å, order 0.99"], "dipole_D": 0.51, "symmetry_number": 1}, "ReF5I": {"spin": "doublet", "reacting_bonds": ["Re–I 2.56 Å, order 1.31"], "charges_e": ["Re +0.77"], "dipole_D": 2.5, "symmetry_number": 4}, "HF": {"spin": "singlet", "reacting_bonds": ["H–F 0.93 Å, order 0.97"], "dipole_D": 1.9, "symmetry_number": 1}}, "reaction_enthalpy_at_298_K_kJ_mol": {"ωB97M-V": 21.6, "PW6B95-D3(BJ)": 2.2, "PBE0-D3(BJ)": 2.3, "r²SCAN-D4": 11.7, "CCSD(T)": -4.7, "range": "26.3 kJ/mol, 309% of their mean size", "signs": "differ"}, "of_which_zero_point_kJ_mol": 8.2, "reaction_entropy_at_298_K_J_mol_K": 1.5, "ωB97M-V_reaction_free_energy_at_1_bar_kJ_mol": {"100 °C": 21.1, "200 °C": 20.9, "300 °C": 20.8, "400 °C": 20.6}, "paths": [{"whole_spin": "doublet", "tries": 192, "path": "The lowest found. A lower one may exist.", "stages": [{"saddle_between": "the reactants' complex and the products' complex, by descents in DFT", "imaginary_mode_cm-1": "972i", "enthalpy_over_the_free_reactants_at_298_K_kJ_mol": {"ωB97M-V": 115.7, "PW6B95-D3(BJ)": 104.2, "PBE0-D3(BJ)": 103.1, "r²SCAN-D4": 97.5, "CCSD(T)": 105.8, "range": "18.2 kJ/mol, 17% of their mean size", "signs": "agree"}, "of_which_zero_point_kJ_mol": 4.1, "entropy_at_298_K_J_mol_K": -141.6, "parting": ["Re–F 2.03 Å, order 0.65", "H–I 1.71 Å, order 0.73"], "forming": ["Re–I 2.87 Å, order 0.67", "H–F 1.37 Å, order 0.21"], "charge_on_the_first_reactants_atoms_e": -0.23, "spin_on_them": 1.02, "structure_Å": "Re 0.00 0.00 0.00; F -0.37 1.62 -0.81; F 0.23 0.80 1.67; F -1.67 -0.03 0.79; F 0.83 -0.60 -1.75; F 0.37 -1.68 0.67; F 1.78 0.41 0.02; I -1.86 -1.22 -1.81; H -0.25 -1.13 -2.39"}]}], "rates": {"°C": [100, 200, 300, 400], "log10_rate_constant_cm3_per_molecule_and_s": {"ωB97M-V": [-29.8, -26.3, -24.0, -22.3], "PW6B95-D3(BJ)": [-28.1, -25.0, -22.9, -21.4], "PBE0-D3(BJ)": [-28.0, -24.9, -22.8, -21.4], "r²SCAN-D4": [-27.2, -24.3, -22.3, -20.9], "CCSD(T)": [-28.4, -25.2, -23.1, -21.6], "range": [2.6, 2.0, 1.7, 1.4]}, "ωB97M-V_log10_chance_per_collision": [-20.1, -16.7, -14.4, -12.8], "ωB97M-V_limited_at_300_°C_by": "a saddle", "ωB97M-V_tunnelling_factor_at_the_highest_saddle": [1.9, 1.5, 1.3, 1.2]}, "doubts": ["An open 5d shell has strong spin–orbit coupling, which is left out, and can move these energies by tens of kJ/mol."], "run_times": ["search over shapes, conformers and spins, with the learned potential OrbMol-v2, 4 runs (2 to 7 atoms): 7 to 22 s each on 4 vCPUs (AMD EPYC, Intel Xeon).", "ωB97X-D3(BJ) relaxations and vibrations, and single points in four functionals, in PySCF, 2 runs (7 atoms): 1,198 to 3,534 s each on 16 vCPUs (AMD EPYC).", "ωB97X-D3(BJ) relaxations and vibrations, and single points in four functionals, in PySCF, 2 runs (2 atoms): 10 to 11 s each on 4 vCPUs (AMD EPYC).", "search for a reaction's path, with the learned potential OrbMol-v2, 2 runs (9 atoms): 219 to 379 s each on 16 vCPUs (AMD EPYC).", "ωB97X-D3(BJ) saddle search and vibrations, and single points in four functionals, in PySCF (9 atoms): 4,227 s on 8 vCPUs (AMD EPYC).", "CCSD(T) in a triple-zeta basis, and MP2 in that and a quadruple-zeta one, in PySCF, 2 runs (7 to 9 atoms): 6,161 to 9,857 s each on 32 vCPUs (Intel Xeon).", "CCSD(T) in a triple-zeta basis, and MP2 in that and a quadruple-zeta one, in PySCF (7 atoms): 3,675 s on 16 vCPUs (AMD EPYC).", "CCSD(T) in a triple-zeta basis, and MP2 in that and a quadruple-zeta one, in PySCF, 2 runs (2 atoms): 4 to 5 s each on 4 vCPUs (AMD EPYC)."]}